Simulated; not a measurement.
{"formula": "Sr(AsF6)2", "space_group": "I-42d", "property": "Pockels effect", "method": {"name": "r²SCAN perturbation theory for χ⁽²⁾, the Raman tensors, the Born charges and the vibrations at Γ, in a clamped cell at 0 K and at low optical frequency", "program": "The DFT code, with our own scripts for combining those by Veithen, Gonze and Ghosez's formula", "known_error": "The error of these figures isn't known, since our tests against measurement counted no such run."}, "notes": ["A direction in square brackets is a lattice vector's.", "The remaining notes are on the crystal's structure and ground state.", "The gap of a halide in r²SCAN is typically 25 to 35% too narrow, by our tests."], "caution": "Some of these results are doubtful; see the notes after them.", "values": {"largest_r_pm_per_V": null, "largest_n3r_pm_per_V": null, "largest_n3r_over_the_permittivity_along_the_field_pm_per_V": null}, "structure": {"cell": {"a": 7.994, "c": 16.248}, "sites": [["Sr", "4a", 0, 0, 0], ["As", "8c", 0, 0, 0.2202], ["F", "16e", 0.0506, 0.1398, 0.8601], ["F", "16e", 0.0553, 0.1456, 0.7087], ["F", "16e", 0.0756, 0.2075, 0.2169]], "relaxed_in": "r²SCAN", "starting_structure": "a guess, made by putting other elements into another crystal's structure, and relaxing or resizing it with learned potentials"}, "ground_state": {"method": "r²SCAN", "program": "dft", "energy_above_hull_meV_per_atom": 0, "magnetic_order": "none"}, "notes_on_the_results": {"notes": ["This run failed a check, so its figures are only in these notes, as calculated, and aren't given as values. A polar vibration, at 16 cm⁻¹, is too near zero to tell whether the crystal would distort, since for such a vibration a real frequency under 25 cm⁻¹ can't be told from an imaginary one. That vibration's kinetic energy is 64% F and 34% As. The polar vibrations' springs are so weak, above all that of the one at 16 cm⁻¹, that an error of 0.06 eV/Å² in the force constants could change the result by more than a quarter.", "The electrons' response keeps r²SCAN's own gap, which is about 6.7 eV on its k-mesh, though a mesh can miss the band edges. The cell is clamped, as above its acoustic resonances, so the part that a piezoelectric strain adds is left out.", "r in pm/V, with its electrons' and its ions' parts in brackets, and x, y and z along a, b and c: r₄₁ = +2.44 (−0.01, +2.45), r₆₃ = −0.06 (−0.01, −0.05), and symmetry gives the rest.", "The largest coefficient for any polarisation of the light and direction of the field is 2.44 pm/V, for light polarised at θ = 45° from z and φ = 45° from x, and a field along [110]. The clamped permittivity along that field is 5.21.", "Of that coefficient, taken as positive, the electrons give −0.01 pm/V and the ions +2.45. The ions' largest parts come from the vibrations at 16 cm⁻¹ (+1.88 pm/V, with its kinetic energy 64% on F and 34% on As) and 27 cm⁻¹ (+0.37 pm/V, with 55% on F, 34% on As and 11% on Sr). With the force constants stiffer by an assumed error of 0.06 eV/Å², the largest r would be about 0.85 pm/V. With them as much softer, it could change far more.", "The electrons' refractive index n at low frequency is 1.322 for light polarised across c and 1.339 along it. A field E changes the refractive index n by −n³rE/2.", "The product n³r reaches 5.75 pm/V, for about the same light and field as r.", "The ratio of n³r to the clamped permittivity along the field reaches 1.10 pm/V, for about the same light and field as r."]}, "run_times": {"this_property": ["r²SCAN DFPT Raman tensors and χ⁽²⁾ with their ground state (30 atoms, 2×2×2 k-mesh, 3×3×3 k-mesh for the density and further k-points of its own for the field's response): 44 s on 16 vCPUs (AMD EPYC).", "r²SCAN DFPT Γ-point phonons, permittivity and Born charges with their ground state (30 atoms, 16 k-points): 17 min on 16 vCPUs (Intel Xeon).", "Together these used 4.6 vCPU-hours."]}}